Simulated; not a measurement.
{"material": "P-3m1 HfS₂(0001) on I4/mmm Ba₄As₂O(001)", "family": "junctions of semiconductors and insulators", "design": {"substrate": "Ba4As2O", "film": "HfS2", "fit": 1}, "method": "One abrupt interface between two stoichiometric slabs in vacuum, at 0 K, with the film strained to the substrate. Indices are on the axes of each space group's standard setting. Each crystal was relaxed beforehand in r²SCAN+rVV10 in VASP. The learned potential PET-MAD ranked its faces and endings, and with D3 chose the arrangement, and but for magnetic metals and some other magnets set the film's thinning and inner displacements and each slab's far face, which DFT holds as they are. r²SCAN+rVV10 in our DFT code (PAW, 480 eV, dipole correction) relaxed up to 6 Å on each side of the interface, and the same atoms of each slab alone, for up to three pairs of endings. The values are those of the pair with the highest work of separation less the cost of its two cuts, which is the potential's less what the bare slabs gain in DFT. Band edges are those of the unstrained bulk crystals in HSE06, plus any spin–orbit shift from r²SCAN in VASP, lined up by the atoms' potentials in each slab's middle, and followed to the interface along any field there.", "check_against_measurements": {"summary": "The valence offsets were compared with published measurements on 103 pairs, whatever face was measured, and the conduction offsets on 40, many of them derived from measured gaps. They were 0.91 and 0.93 eV off (root mean square). Half of the valence offsets were within 0.38 eV, but 19 missed by over 1 eV, and the worst by 3.9 eV. Sorted afterwards, those with a face that is said to be made neutral by a partly filled plane, or with a warning of a field, did no better than predicting no change, and those with a gap of over 6 eV were about 1.2 eV off. The work and the dipole are unchecked. About a fifth of the library was added after this comparison: most of its magnets, ordered alloys and semimetals, every crystal of over 24 atoms, and those with Pr, Nd or a noble gas.", "properties": {"valence offset": {"bar": "missed, with a mean error in a change of 0.92 eV, against a bar of 0.35 and 1.76 for predicting no change", "least_change_taken_as_resolved": "0.95 eV"}, "conduction offset": {"bar": "missed, with a mean error in a change of 0.70 eV, against a bar of 0.35 and 1.42 for predicting no change", "least_change_taken_as_resolved": "0.95 eV"}}}, "known_limit": "Our DFT code often warns that a k-mesh, which is shifted off Γ, lacks the crystal's symmetry. For 107 bulk crystals with that warning, the HSE06 gaps were within 0.1 eV of VASP's. Its effect on the slabs is untested.", "warnings": ["Nothing tests how far the two crystals would react in time, or whether this interface could be grown. Other faces, endings or oxygen contents can give very different values."], "caution": "Some of these results are doubtful; see the notes after them.", "substrate": {"formula": "Ba4As2O", "space_group": "I4/mmm", "lattice_lengths_A": [5.136, 5.136, 17.242], "face": "(001)", "cells_in_the_ending": 1, "outer_planes_before_relaxing": "Ba, As at 0.7 Å", "on_the_relaxed_bare_face": "each element's outermost atom lies at a depth of 0.0 Å for Ba, 0.6 Å for As and 2.5 Å for O", "hse06_gap_eV": 1.13, "r2scan_rvv10_gap_without_spin_orbit_coupling_eV": 0.94, "spin_orbit_coupling_included": true, "bare_ionisation_energy_eV": 3.35, "bare_electron_affinity_eV": 2.21}, "film": {"formula": "HfS2", "space_group": "P-3m1", "lattice_lengths_A": [3.63, 3.63, 5.885], "face": "(0001)", "cells_in_the_ending": 1, "outer_planes_before_relaxing": "S, Hf at 1.4 Å, S at 2.9 Å", "on_the_relaxed_bare_face": "each element's outermost atom lies at a depth of 0.0 Å for S and 1.5 Å for Hf", "note": "The lattice lengths are the unstrained crystal's, and the bare levels the strained film's.", "hse06_gap_eV": 1.85, "r2scan_rvv10_gap_without_spin_orbit_coupling_eV": 1.33, "spin_orbit_coupling_included": true, "bare_ionisation_energy_eV": 6.75, "bare_electron_affinity_eV": 4.9}, "fit": "12 cells of HfS₂(0001) on 5 of Ba₄As₂O(001), with [11-20] along [1-10], in 131.9 Å² and 249 atoms; the film is strained by +0.1% and −3.7% in the plane and +1.2% along its normal", "values": {"valence_offset_eV": -1.51, "conduction_offset_eV": -0.8, "work_of_separation_J_per_m2": 0.64, "shortest_distance_across_A": 3.09, "interface_dipole_eV": 1.89, "alignment": "staggered (type II), with the lower conduction edge in HfS₂ and the higher valence edge in Ba₄As₂O"}, "standard_errors": {"valence_offset_eV": 0.2, "conduction_offset_eV": 0.2, "interface_dipole_eV": 0.2}, "definitions": {"valence_offset_eV": "The film's valence edge less the substrate's.", "conduction_offset_eV": "The film's conduction edge less the substrate's.", "work_of_separation_J_per_m2": "The energy to part the interface into two relaxed slabs, with the film still strained.", "shortest_distance_across_A": "The shortest distance between an atom of the substrate and one of the film.", "interface_dipole_eV": "How far joining raises the film's levels against the substrate's, from where a common vacuum level puts them.", "standard_errors": "Rough allowances for tied endings, a field in a slab, charge in r²SCAN's bands or a semimetal's gap on the k-mesh. They aren't statistical, and leave out the method's own error."}, "search": ["the learned potential PET-MAD, with D3's dispersion, relaxed 32 placings, and has a work of separation of 0.77 J/m² for this one", "Ba₄As₂O ends, before relaxing and in one cell of its face, in Ba, As at 0.7 Å", "HfS₂ ends, before relaxing and in one cell of its face, in S, Hf at 1.4 Å, S at 2.9 Å"], "other_endings": [], "bonding": "shortest distance across 3.09 Å (S–Ba, the film's atom first); contacts within 1.17 times their covalent radii and 0.7 Å of both atoms' shortest: S–Ba 9.1 per nm² at 3.09–3.67 Å", "structure": {"cell_A": [[5.136, 5.136, 0.0], [-15.408, 10.272, 0.0], [0.0, 0.0, 60.48]], "symbols": "Ba As Ba Ba O As Ba Ba As Ba Ba O As Ba Ba As Ba Ba O As Ba Ba As Ba Ba O As Ba Ba As Ba Ba O As Ba Ba As Ba Ba O As Ba Ba As Ba Ba O As Ba Ba As Ba Ba O As Ba Ba As Ba Ba O As Ba Ba As Ba Ba O As Ba Ba As Ba Ba O As Ba Ba As Ba Ba O As Ba Ba As Ba Ba O As Ba Ba As Ba Ba O As Ba Ba As Ba Ba O As Ba S Hf S S Hf S S Hf S S Hf S S Hf S S Hf S S Hf S S Hf S S Hf S S Hf S S Hf S S Hf S S Hf S S Hf S S Hf S S Hf S S Hf S S Hf S S Hf S S Hf S S Hf S S Hf S S Hf S S Hf S S Hf S S Hf S S Hf S S Hf S S Hf S S Hf S S Hf S S Hf S S Hf S S Hf S S Hf S S Hf S S Hf S S Hf S S Hf S S Hf S S Hf S S Hf S S Hf S S Hf S S Hf S S Hf S S Hf S S Hf S", "substrate_atoms": 105, "positions_from_the_learned_potential_A": [[-10.27, 10.29, 6.61], [-7.71, 12.84, 7.35], [-7.71, 10.27, 9.59], [-10.28, 12.85, 9.59], [-10.27, 10.28, 9.18], [-7.7, 12.84, 12.08], [-10.27, 10.27, 12.76], [-7.7, 12.84, 15.34], [-10.27, 10.27, 16.02], [-10.27, 12.84, 18.36], [-7.7, 10.27, 18.36], [-7.7, 12.84, 18.36], [-10.27, 10.27, 20.7], [-7.7, 12.84, 21.38], [-10.27, 10.27, 23.96], [-7.7, 12.84, 24.64], [-7.71, 10.13, 26.94], [-10.23, 12.82, 26.93], [-10.28, 10.22, 26.58], [-7.74, 12.62, 29.31], [-9.81, 10.1, 30.43], [-5.13, 5.15, 6.61], [-2.57, 7.7, 7.35], [-2.57, 5.14, 9.59], [-5.14, 7.71, 9.59], [-5.13, 5.14, 9.18], [-2.57, 7.7, 12.08], [-5.14, 5.14, 12.76], [-2.57, 7.7, 15.34], [-5.14, 5.14, 16.02], [-5.14, 7.7, 18.36], [-2.57, 5.14, 18.36], [-2.57, 7.7, 18.36], [-5.14, 5.14, 20.7], [-2.57, 7.7, 21.38], [-5.14, 5.14, 23.96], [-2.57, 7.7, 24.64], [-2.56, 5.1, 27.1], [-4.98, 7.73, 27.03], [-5.12, 5.18, 26.58], [-2.52, 7.89, 29.3], [-5.4, 5.15, 30.41], [-5.13, 10.29, 6.61], [-7.71, 7.7, 7.35], [-7.71, 5.14, 9.59], [-10.28, 7.71, 9.59], [-5.13, 10.28, 9.18], [-7.7, 7.7, 12.08], [-5.14, 10.27, 12.76], [-7.7, 7.7, 15.34], [-5.14, 10.27, 16.02], [-10.27, 7.7, 18.36], [-2.57, 10.27, 18.36], [-7.7, 7.7, 18.36], [-5.14, 10.27, 20.7], [-7.7, 7.7, 21.38], [-5.14, 10.27, 23.96], [-7.7, 7.7, 24.64], [-7.68, 5.29, 26.99], [-10.42, 7.68, 27.04], [-5.12, 10.28, 26.58], [-7.65, 7.72, 29.3], [-5.15, 10.18, 30.39], [0.0, 0.01, 6.61], [2.56, 2.57, 7.35], [-12.84, 10.27, 9.59], [-0.0, 2.57, 9.59], [0.0, 0.0, 9.18], [2.57, 2.57, 12.08], [0.0, 0.0, 12.76], [2.57, 2.57, 15.34], [0.0, 0.0, 16.02], [-0.0, 2.57, 18.36], [-12.84, 10.27, 18.36], [2.57, 2.57, 18.36], [0.0, 0.0, 20.7], [2.57, 2.57, 21.38], [0.0, 0.0, 23.96], [2.57, 2.57, 24.64], [-12.85, 10.31, 27.12], [-0.01, 2.56, 27.27], [0.02, 0.03, 26.63], [-12.65, 12.79, 29.29], [-10.24, 14.59, 30.6], [0.0, 5.15, 6.61], [-2.57, 2.57, 7.35], [2.57, 5.14, 9.59], [-0.0, 7.71, 9.59], [0.0, 5.14, 9.18], [-2.57, 2.57, 12.08], [-0.0, 5.14, 12.76], [-2.57, 2.57, 15.34], [-0.0, 5.14, 16.02], [-0.0, 7.7, 18.36], [2.57, 5.14, 18.36], [-2.57, 2.57, 18.36], [-0.0, 5.14, 20.7], [-2.57, 2.57, 21.38], [-0.0, 5.14, 23.96], [-2.57, 2.57, 24.64], [2.57, 5.14, 27.09], [-0.06, 7.72, 26.91], [-0.01, 5.1, 26.63], [-2.82, 2.65, 29.3], [-0.01, 5.87, 30.55], [-3.22, 7.24, 53.87], [-5.21, 6.65, 52.4], [-3.76, 5.21, 50.93], [-3.17, 7.2, 47.92], [-5.15, 6.61, 46.46], [-3.72, 5.17, 44.99], [-3.17, 7.2, 41.97], [-5.15, 6.61, 40.5], [-3.72, 5.17, 39.03], [-3.16, 7.17, 36.04], [-5.12, 6.56, 34.59], [-3.65, 5.12, 33.11], [-5.79, 4.67, 53.87], [-2.64, 9.22, 52.4], [-1.2, 7.78, 50.93], [-5.74, 4.63, 47.92], [-2.59, 9.18, 46.46], [-1.15, 7.74, 44.99], [-5.74, 4.63, 41.97], [-2.59, 9.18, 40.5], [-1.15, 7.74, 39.03], [-5.72, 4.59, 36.04], [-2.54, 9.14, 34.58], [-1.09, 7.69, 33.08], [0.2, 6.39, 53.87], [-1.78, 5.79, 52.4], [-0.34, 4.36, 50.93], [0.25, 6.34, 47.92], [-1.73, 5.76, 46.46], [-0.29, 4.32, 44.99], [0.25, 6.34, 41.97], [-1.73, 5.76, 40.5], [-0.29, 4.32, 39.03], [0.27, 6.31, 36.1], [-1.68, 5.72, 34.64], [-0.24, 4.23, 33.18], [1.06, 2.96, 53.87], [-0.93, 2.37, 52.4], [0.52, 0.93, 50.93], [1.11, 2.92, 47.92], [-0.87, 2.33, 46.46], [0.56, 0.89, 44.99], [1.11, 2.92, 41.97], [-0.87, 2.33, 40.5], [0.56, 0.89, 39.03], [1.13, 2.87, 36.12], [-0.87, 2.27, 34.68], [0.6, 0.85, 33.2], [-2.37, 3.82, 53.87], [-4.35, 3.23, 52.4], [2.23, 6.93, 50.93], [-2.31, 3.77, 47.92], [-4.3, 3.19, 46.46], [2.28, 6.89, 44.99], [-2.31, 3.77, 41.97], [-4.3, 3.19, 40.5], [2.28, 6.89, 39.03], [-2.3, 3.76, 36.09], [-4.25, 3.13, 34.63], [2.31, 6.81, 33.15], [3.63, 5.53, 53.87], [1.64, 4.94, 52.4], [3.08, 3.5, 50.93], [3.68, 5.48, 47.92], [1.69, 4.9, 46.46], [3.13, 3.46, 44.99], [3.68, 5.48, 41.97], [1.69, 4.9, 40.5], [3.13, 3.46, 39.03], [3.7, 5.45, 36.16], [1.75, 4.86, 34.69], [3.18, 3.43, 33.18], [-10.93, 12.38, 53.87], [-12.91, 11.79, 52.4], [-11.47, 10.35, 50.93], [-10.87, 12.33, 47.92], [-12.86, 11.75, 46.46], [-11.42, 10.31, 44.99], [-10.87, 12.33, 41.97], [-12.86, 11.75, 40.5], [-11.42, 10.31, 39.03], [-10.83, 12.26, 36.14], [-12.82, 11.73, 34.69], [-11.41, 10.29, 33.15], [-13.49, 9.81, 53.87], [-10.34, 14.35, 52.4], [-8.9, 12.92, 50.93], [-13.44, 9.76, 47.92], [-10.29, 14.32, 46.46], [-8.85, 12.88, 44.99], [-13.44, 9.76, 41.97], [-10.29, 14.32, 40.5], [-8.85, 12.88, 39.03], [-13.38, 9.71, 36.11], [-10.26, 14.26, 34.73], [-8.86, 12.84, 33.14], [-7.5, 11.52, 53.87], [-9.49, 10.93, 52.4], [-8.04, 9.49, 50.93], [-7.45, 11.48, 47.92], [-9.43, 10.89, 46.46], [-8.0, 9.45, 44.99], [-7.45, 11.48, 41.97], [-9.43, 10.89, 40.5], [-8.0, 9.45, 39.03], [-7.4, 11.43, 36.06], [-9.4, 10.86, 34.64], [-7.96, 9.44, 33.07], [-6.64, 8.1, 53.87], [-8.63, 7.51, 52.4], [-7.19, 6.07, 50.93], [-6.59, 8.05, 47.92], [-8.58, 7.47, 46.46], [-7.14, 6.03, 44.99], [-6.59, 8.05, 41.97], [-8.58, 7.47, 40.5], [-7.14, 6.03, 39.03], [-6.57, 8.02, 36.02], [-8.54, 7.43, 34.57], [-7.11, 5.98, 33.06], [-10.07, 8.95, 53.87], [-12.06, 8.36, 52.4], [-5.48, 12.06, 50.93], [-10.02, 8.91, 47.92], [-12.0, 8.32, 46.46], [-5.43, 12.02, 44.99], [-10.02, 8.91, 41.97], [-12.0, 8.32, 40.5], [-5.43, 12.02, 39.03], [-9.98, 8.84, 36.05], [-11.98, 8.28, 34.62], [-5.41, 12.0, 33.07], [-4.08, 10.67, 53.87], [-6.06, 10.07, 52.4], [-4.62, 8.64, 50.93], [-4.03, 10.62, 47.92], [-6.01, 10.04, 46.46], [-4.57, 8.6, 44.99], [-4.03, 10.62, 41.97], [-6.01, 10.04, 40.5], [-4.57, 8.6, 39.03], [-3.99, 10.59, 36.02], [-5.97, 10.0, 34.59], [-4.54, 8.54, 33.07]], "relaxed_positions_A": [[-10.27, 10.29, 6.61], [-7.71, 12.84, 7.35], [-7.71, 10.27, 9.59], [-10.28, 12.85, 9.59], [-10.27, 10.28, 9.18], [-7.7, 12.84, 12.08], [-10.27, 10.27, 12.76], [-7.7, 12.84, 15.34], [-10.27, 10.27, 16.02], [-10.27, 12.84, 18.36], [-7.7, 10.27, 18.36], [-7.7, 12.84, 18.36], [-10.27, 10.27, 20.7], [-7.7, 12.84, 21.38], [-10.27, 10.27, 23.96], [-7.7, 12.84, 24.64], [-7.7, 10.2, 26.93], [-10.23, 12.82, 26.91], [-10.27, 10.24, 26.6], [-7.67, 12.65, 29.29], [-9.89, 10.07, 30.37], [-5.13, 5.15, 6.61], [-2.57, 7.7, 7.35], [-2.57, 5.14, 9.59], [-5.14, 7.71, 9.59], [-5.13, 5.14, 9.18], [-2.57, 7.7, 12.08], [-5.14, 5.14, 12.76], [-2.57, 7.7, 15.34], [-5.14, 5.14, 16.02], [-5.14, 7.7, 18.36], [-2.57, 5.14, 18.36], [-2.57, 7.7, 18.36], [-5.14, 5.14, 20.7], [-2.57, 7.7, 21.38], [-5.14, 5.14, 23.96], [-2.57, 7.7, 24.64], [-2.57, 5.11, 27.01], [-5.07, 7.71, 26.97], [-5.14, 5.16, 26.6], [-2.6, 7.81, 29.27], [-5.31, 5.23, 30.36], [-5.13, 10.29, 6.61], [-7.71, 7.7, 7.35], [-7.71, 5.14, 9.59], [-10.28, 7.71, 9.59], [-5.13, 10.28, 9.18], [-7.7, 7.7, 12.08], [-5.14, 10.27, 12.76], [-7.7, 7.7, 15.34], [-5.14, 10.27, 16.02], [-10.27, 7.7, 18.36], [-2.57, 10.27, 18.36], [-7.7, 7.7, 18.36], [-5.14, 10.27, 20.7], [-7.7, 7.7, 21.38], [-5.14, 10.27, 23.96], [-7.7, 7.7, 24.64], [-7.7, 5.21, 26.97], [-10.33, 7.68, 26.99], [-5.13, 10.27, 26.6], [-7.66, 7.7, 29.27], [-5.15, 10.21, 30.34], [0.0, 0.01, 6.61], [2.56, 2.57, 7.35], [-12.84, 10.27, 9.59], [-0.0, 2.57, 9.59], [0.0, 0.0, 9.18], [2.57, 2.57, 12.08], [0.0, 0.0, 12.76], [2.57, 2.57, 15.34], [0.0, 0.0, 16.02], [0.0, 2.57, 18.36], [-12.84, 10.27, 18.36], [2.57, 2.57, 18.36], [0.0, 0.0, 20.7], [2.57, 2.57, 21.38], [0.0, 0.0, 23.96], [2.57, 2.57, 24.64], [-12.83, 10.28, 27.05], [0.01, 2.57, 27.21], [0.01, 0.02, 26.64], [-12.61, 12.78, 29.27], [-10.13, 14.61, 30.57], [0.0, 5.15, 6.61], [-2.57, 2.57, 7.35], [2.57, 5.14, 9.59], [-0.0, 7.71, 9.59], [0.0, 5.14, 9.18], [-2.57, 2.57, 12.08], [0.0, 5.14, 12.76], [-2.57, 2.57, 15.34], [0.0, 5.14, 16.02], [0.0, 7.7, 18.36], [2.57, 5.14, 18.36], [-2.57, 2.57, 18.36], [0.0, 5.14, 20.7], [-2.57, 2.57, 21.38], [0.0, 5.14, 23.96], [-2.57, 2.57, 24.64], [2.58, 5.15, 27.05], [-0.06, 7.71, 26.9], [0.0, 5.11, 26.65], [-2.83, 2.7, 29.27], [-0.09, 5.84, 30.5], [-3.26, 7.27, 53.86], [-5.25, 6.68, 52.39], [-3.81, 5.24, 50.92], [-3.21, 7.22, 47.91], [-5.2, 6.64, 46.45], [-3.76, 5.2, 44.98], [-3.21, 7.22, 41.96], [-5.2, 6.64, 40.49], [-3.76, 5.2, 39.02], [-3.17, 7.19, 35.99], [-5.13, 6.57, 34.53], [-3.64, 5.12, 33.05], [-5.83, 4.7, 53.86], [-2.68, 9.25, 52.39], [-1.24, 7.81, 50.92], [-5.78, 4.66, 47.91], [-2.63, 9.21, 46.45], [-1.19, 7.77, 44.98], [-5.78, 4.66, 41.96], [-2.63, 9.21, 40.49], [-1.19, 7.77, 39.02], [-5.74, 4.61, 35.98], [-2.55, 9.15, 34.51], [-1.1, 7.69, 33.01], [0.16, 6.41, 53.86], [-1.83, 5.82, 52.39], [-0.38, 4.39, 50.92], [0.21, 6.37, 47.91], [-1.77, 5.79, 46.45], [-0.33, 4.35, 44.98], [0.21, 6.37, 41.96], [-1.77, 5.79, 40.49], [-0.33, 4.35, 39.02], [0.26, 6.33, 36.05], [-1.69, 5.73, 34.59], [-0.25, 4.22, 33.14], [1.02, 2.99, 53.86], [-0.97, 2.4, 52.39], [0.47, 0.96, 50.92], [1.07, 2.94, 47.91], [-0.92, 2.36, 46.45], [0.52, 0.92, 44.98], [1.07, 2.94, 41.96], [-0.92, 2.36, 40.49], [0.52, 0.92, 39.02], [1.12, 2.89, 36.09], [-0.87, 2.28, 34.66], [0.6, 0.87, 33.17], [-2.41, 3.85, 53.86], [-4.39, 3.26, 52.39], [2.19, 6.96, 50.92], [-2.36, 3.8, 47.91], [-4.34, 3.22, 46.45], [2.23, 6.91, 44.98], [-2.36, 3.8, 41.96], [-4.34, 3.22, 40.49], [2.23, 6.91, 39.02], [-2.33, 3.77, 36.05], [-4.26, 3.13, 34.56], [2.32, 6.81, 33.09], [3.58, 5.56, 53.86], [1.6, 4.97, 52.39], [3.04, 3.53, 50.92], [3.63, 5.51, 47.91], [1.65, 4.93, 46.45], [3.09, 3.49, 44.98], [3.63, 5.51, 41.96], [1.65, 4.93, 40.49], [3.09, 3.49, 39.02], [3.69, 5.45, 36.12], [1.74, 4.87, 34.63], [3.18, 3.42, 33.13], [-10.97, 12.41, 53.86], [-12.95, 11.82, 52.39], [-11.51, 10.38, 50.92], [-10.92, 12.36, 47.91], [-12.9, 11.78, 46.45], [-11.46, 10.34, 44.98], [-10.92, 12.36, 41.96], [-12.9, 11.78, 40.49], [-11.46, 10.34, 39.02], [-10.83, 12.27, 36.09], [-12.83, 11.73, 34.66], [-11.43, 10.3, 33.1], [-13.54, 9.84, 53.86], [-10.39, 14.38, 52.39], [-8.94, 12.95, 50.92], [-13.49, 9.79, 47.91], [-10.33, 14.35, 46.45], [-8.89, 12.91, 44.98], [-13.49, 9.79, 41.96], [-10.33, 14.35, 40.49], [-8.89, 12.91, 39.02], [-13.4, 9.72, 36.08], [-10.27, 14.26, 34.67], [-8.85, 12.85, 33.07], [-7.54, 11.55, 53.86], [-9.53, 10.96, 52.39], [-8.09, 9.52, 50.92], [-7.49, 11.5, 47.91], [-9.48, 10.92, 46.45], [-8.04, 9.48, 44.98], [-7.49, 11.5, 41.96], [-9.48, 10.92, 40.49], [-8.04, 9.48, 39.02], [-7.41, 11.43, 36.01], [-9.4, 10.85, 34.59], [-7.97, 9.44, 32.99], [-6.69, 8.13, 53.86], [-8.67, 7.54, 52.39], [-7.23, 6.1, 50.92], [-6.64, 8.08, 47.91], [-8.62, 7.5, 46.45], [-7.18, 6.06, 44.98], [-6.64, 8.08, 41.96], [-8.62, 7.5, 40.49], [-7.18, 6.06, 39.02], [-6.59, 8.03, 35.96], [-8.55, 7.44, 34.5], [-7.11, 5.99, 32.98], [-10.11, 8.98, 53.86], [-12.1, 8.39, 52.39], [-5.52, 12.09, 50.92], [-10.06, 8.94, 47.91], [-12.05, 8.35, 46.45], [-5.47, 12.05, 44.98], [-10.06, 8.94, 41.96], [-12.05, 8.35, 40.49], [-5.47, 12.05, 39.02], [-9.99, 8.85, 36.0], [-11.99, 8.28, 34.57], [-5.42, 12.01, 33.0], [-4.12, 10.69, 53.86], [-6.11, 10.1, 52.39], [-4.66, 8.67, 50.92], [-4.07, 10.65, 47.91], [-6.05, 10.07, 46.45], [-4.61, 8.63, 44.98], [-4.07, 10.65, 41.96], [-6.05, 10.07, 40.49], [-4.61, 8.63, 39.02], [-4.01, 10.6, 35.95], [-5.98, 10.0, 34.52], [-4.54, 8.53, 33.0]], "largest_force_eV_per_A": 0.038}, "notes_on_the_results": {"warnings": ["The slab of Ba₄As₂O carries a field, by which its levels are put 0.50 eV higher at the interface than in its middle. The values are less sure for that.", "In r²SCAN's narrower gaps the two crystals' bands overlap, so charge that passes between them may make the offsets too small.", "The crystals have begun to react or mix, and the values include that. These atoms have lost at least half of their shortest bonds to their own crystal, and are bonded to the other: 2 Ba of Ba₄As₂O (from O to S)."]}, "run_times": ["structure search with the learned potential PET-MAD and D3 (249 atoms): 387 s on 16 vCPUs (AMD EPYC).", "r²SCAN+rVV10 potentials and edges of a bulk crystal in our DFT code, 2 runs (3 to 7 atoms): 5 to 6 s each on 16 vCPUs (AMD EPYC).", "HSE06 band edges of a bulk crystal in our DFT code, 2 runs (3 to 7 atoms): 8 to 10 s each on 16 vCPUs (AMD EPYC).", "r²SCAN+rVV10 relaxation of a slab in our DFT code, 3 runs (105 to 249 atoms): 97 to 4,214 s each on 16 vCPUs (AMD EPYC, Intel Xeon).", "r²SCAN+rVV10 single point of a slab in our DFT code (249 atoms): 551 s on 60 vCPUs (AMD EPYC).", "r²SCAN+rVV10 single point of a slab in our DFT code, 2 runs (105 to 144 atoms): 127 to 194 s each on 16 vCPUs (AMD EPYC)."]}